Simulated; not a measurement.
{"property": "nucleation of a metal on a surface: a small cluster", "metal": "Ru", "atoms": 2, "substrate": "Si(100)-(2×1), with one OH and one H on each dimer, and every OH on the same side of the row", "series": ["Ru clusters on Si(100)-(2×1), with one OH and one H on each dimer, and every OH on the same side of the row, by the number of atoms", "Clusters of 2 atoms on Si(100)-(2×1), with one OH and one H on each dimer, and every OH on the same side of the row, by the metal", "Clusters of 2 Ru atoms, by the substrate"], "slab": "The slab was cut from the bulk crystal, with 7 atomic layers and an H-capped back. The lowest 2 layers and their H are held. Its cell has 84 atoms.", "method": "Plane-wave PAW DFT, with a dipole correction, a 2×2 k-mesh shifted off Γ and 0.03 eV of Gaussian smearing, from which the energies are extrapolated to none. r²SCAN+rVV10 (cutoff 570 eV) chose the structures. PBEsol (510 eV) and rev-vdW-DF2 (510 eV) relaxed those again wherever they give a value, with no wider search. All are on r²SCAN+rVV10's lattice. HSE06+D3(BJ) (510 eV) gives single points on r²SCAN+rVV10's structures. In the DFT code each final energy had a search for lower electronic states with collinear spins, which doesn't try every magnetic order. There is no spin–orbit, zero-point or thermal term, and no vibrations were calculated. The free atom is in each method's lowest state, which needn't be the real atom's.", "search": "The learned potentials PET-MAD-S v1.6.0 and PET-OMat-S v1.0.0 (with D3) and a third one relaxed 486 random, grown and altered starts, some of them as deep as the lone adatom, and any that split or came within 4.3 Å of its periodic image was dropped. r²SCAN+rVV10 at 450 eV on a 1×1 k-mesh shifted off Γ began to relax 16 of their low structures, and went on with 5, of which 3 had the full settings. A potential also chose some of the relaxations' steps, but every structure here ends on DFT's own forces (at most 0.06 eV/Å, or 0.08 in the other relaxed methods). The lone adatom was relaxed from a structure that another search had found.", "definitions": "On the learned potentials most of this metal's clusters break bonds of this surface, so flat and heaped ones aren't compared. The energies are of the lowest structure that was met by relaxing clusters onto the surface, and include any reaction, so the binding against free atoms is only a lower bound. A positive binding is a gain.", "known_errors": "This method missed our own marks against measurements. In r²SCAN+rVV10, dimers' binding on metals had a median error of 47% (0.09 eV; always guessing the measured median gives 34%), too strong in 6 of 14, with the right sign in 10 of 11 changes over 0.1 eV. Lone atoms' binding, nearly all on metals, had a median error of 26% (0.53 eV; always guessing the measured median gives 15%), too strong in 21 of 26, with the right sign in 48 of 62 changes over 0.1 eV. Whether the flat cluster of six is the lower gave the observed wetting in 50 of 59 pairs, and wrongly said 'wets' in 9 and 'does not wet' in 0, while guessing that metals alone are wetted gets 50. No nitride, silica or passivated face was among these. A search of twice the effort from another seed, on 5 random pairs of this sort, ended over 0.1 eV lower for 3 of 10 structures and as much higher for 1 (by at most 0.6 eV, or 4% of that one's binding against free atoms).", "doubts": ["Some of these results are doubtful; see the notes after them."], "energies_eV": {"binding per atom, against lone adatoms": {"r²SCAN+rVV10": 0.38, "PBEsol": 0.56, "rev-vdW-DF2": 0.38, "HSE06+D3(BJ)": 0.52}, "energy per atom over the bulk metal": {"r²SCAN+rVV10": 0.53, "PBEsol": 0.37, "rev-vdW-DF2": 0.61}, "binding per atom, against free atoms": {"r²SCAN+rVV10": 6.14, "PBEsol": 7.4, "rev-vdW-DF2": 6.55, "HSE06+D3(BJ)": 5.56}}, "agreement_on_the_sign": {"binding per atom, against lone adatoms": "all 4 methods agree"}, "structures_in_r²SCAN+rVV10": {"surface_cell_ang": [[10.87, 0.0], [0.0, 10.87]], "lowest": {"shape": "a line", "distances_between_neighbours_ang": [2.8], "each_atom's_nearest_in_the_slab_ang": ["Si 2.21, Si 2.36, Si 2.39, Si 2.51, Si 2.52, Si 2.53", "Si 2.28, Si 2.38, Si 2.43, Si 2.46, Si 2.49, Si 2.57"], "heights_over_the_clean_slab's_highest_atom_but_H_ang": [-2.8, -2.82], "slab_bonds_parted": {"H–O": 2, "Si–Si": 4}, "largest_move_of_a_slab_atom_but_H_ang": 2.09, "atoms'_Hirshfeld_moments_muB": [0.0, 0.0], "moment_of_the_cell_muB": 0.0, "highest_filled_and_lowest_empty_level_on_the_mesh_from_the_vacuum_eV": [-4.96, -4.39], "binding_within_the_cluster_lifted_off_and_frozen_eV": 1.66, "binding_of_that_frozen_cluster_to_the_slab_eV": 10.63, "distance_to_its_periodic_image_ang": 8.4, "atoms_from_its_middle_ang": ["Ru 0.59 -1.27 0.01", "Ru -0.59 1.27 -0.01"], "nearest_slab_atoms_ang": ["Si -0.78 -2.11 1.51", "Si -0.10 0.20 1.94", "Si 1.91 0.69 0.12", "Si 0.87 2.45 -1.47", "Si 0.85 -3.25 -1.28", "Si -1.55 -0.64 -1.17", "Si -2.20 2.62 1.26", "Si -0.48 3.75 -0.10", "Si 2.59 -2.42 1.00", "Si -3.17 0.81 0.02", "Si -0.52 0.94 -2.70", "Si 2.17 -1.80 -2.66", "O -1.20 -0.93 2.59", "H -1.99 2.55 2.75", "Si 3.50 -0.32 -1.41"]}}, "states_in_HSE06+D3(BJ)": {"lowest": {"moment_of_the_cell_muB": 0.0, "highest_filled_and_lowest_empty_level_on_the_mesh_from_the_vacuum_eV": [-5.21, -4.2]}, "clean slab": {"band_edges_from_the_vacuum_on_a_2x2_mesh_through_Gamma_eV": [-5.15, -3.41]}}, "lone_adatom": {"binding_against_the_free_atom_eV": {"r²SCAN+rVV10": 5.76, "PBEsol": 6.84, "rev-vdW-DF2": 6.17, "HSE06+D3(BJ)": 5.04}, "in_r²SCAN+rVV10": {"each_atom's_nearest_in_the_slab_ang": ["Si 2.20, Si 2.33, Si 2.36, Si 2.38, Si 2.41"], "heights_over_the_clean_slab's_highest_atom_but_H_ang": [-2.61], "slab_bonds_parted": {"H–O": 2, "Si–Si": 2}, "largest_move_of_a_slab_atom_but_H_ang": 1.84, "atoms'_Hirshfeld_moments_muB": [0.0], "moment_of_the_cell_muB": 0.0, "highest_filled_and_lowest_empty_level_on_the_mesh_from_the_vacuum_eV": [-4.52, -3.72]}}, "free_atom's_unpaired_electrons": {"r²SCAN+rVV10": 4.0, "PBEsol": 4.0, "rev-vdW-DF2": 4.0, "HSE06+D3(BJ)": 4.0}, "bulk_metal_cohesive_energy_eV": {"r²SCAN+rVV10": 6.67, "PBEsol": 7.77, "rev-vdW-DF2": 7.16}, "clean_slab_in_r²SCAN+rVV10": {"band_edges_from_the_vacuum_on_a_2x2_mesh_through_Gamma_eV": [-4.86, -3.55]}, "notes_on_the_results": {"doubts": ["Under the lone adatom, a slab atom over 4.5 Å away moved by 2.1 Å, so its energy may include a change of the surface itself.", "The lone adatom lies 2.6 Å below the slab's highest atom but H, and so in the surface or a hollow of it.", "Under the lowest cluster, a slab atom over 4.5 Å away moved by 2.9 Å, so its energy may include a change of the surface itself.", "An atom of the lowest cluster lies 2.8 Å below the slab's highest atom but H, and so in the surface or a hollow of it.", "The cluster that the energies use lies wholly beneath the slab's top layer, so they say nothing of how the metal binds to this surface or wets it.", "On the learned potentials, bonds of the slab parted under 100% of the clusters of four that were let down on it. Such structures are many, so a lower one may well have been missed, for the lone adatom too."]}, "run_times": ["relaxations with a learned potential, and not DFT, 3 runs (85 to 86 atoms): 11 to 27 s each on one shared H100.", "search for a cluster's structures on the learned potential PET-MAD-S v1.6.0, 2 runs (85 to 86 atoms): 504 to 1,428 s each on 8 vCPUs (Intel Xeon).", "search for a cluster's structures on the learned potential PET-OMat-S v1.0.0, 2 runs (85 to 86 atoms): 1,050 to 1,752 s each on 8 vCPUs (AMD EPYC, Intel Xeon).", "r²SCAN+rVV10 points of a first look at a cluster, in the DFT code, 11 runs (85 to 86 atoms): 133 to 379 s each on 8 vCPUs (AMD EPYC, AMD EPYC 9755, Intel Xeon).", "r²SCAN+rVV10 points of a first look at a cluster (first steps chosen on PET-MAD-S v1.6.0, corrected to them), in the DFT code, 2 runs (85 to 86 atoms): 437 to 499 s each on 8 vCPUs (Intel Xeon).", "r²SCAN+rVV10 points of a first look at a cluster (first steps chosen on PET-OMat-S v1.0.0, corrected to them), in the DFT code, 3 runs (85 to 86 atoms): 167 to 390 s each on 8 vCPUs (AMD EPYC 9755, Intel Xeon).", "r²SCAN+rVV10 points that relax a cluster (first steps chosen on PET-OMat-S v1.0.0, corrected to them), in the DFT code, 2 runs (85 to 86 atoms): 104 to 393 s each on 8 vCPUs (Intel Xeon).", "r²SCAN+rVV10 points that relax a cluster, with the search for lower states (first steps chosen on PET-OMat-S v1.0.0, corrected to them), in the DFT code, 2 runs (85 to 86 atoms): 177 to 449 s each on 16 vCPUs (AMD EPYC).", "search for a cluster's structures at the lone adatom's depth, on the learned potential PET-MAD-S v1.6.0, 2 runs (86 atoms): 121 to 179 s each on 16 vCPUs (AMD EPYC).", "search for a cluster's structures at the lone adatom's depth, on the learned potential PET-OMat-S v1.0.0, 2 runs (86 atoms): 192 to 219 s each on 16 vCPUs (AMD EPYC).", "r²SCAN+rVV10 points of a first look at a cluster (first steps chosen on PET-MAD-S v1.6.0, corrected to them), in the DFT code, 3 runs (86 atoms): 22 to 32 s each on one H100.", "r²SCAN+rVV10 points of a first look at a cluster (first steps chosen on PET-OMat-S v1.0.0, corrected to them), in the DFT code, 4 runs (86 atoms): 20 to 26 s each on one H100.", "r²SCAN+rVV10 points that relax a cluster (first steps chosen on PET-OMat-S v1.0.0, corrected to them), in the DFT code, 3 runs (86 atoms): 18 to 25 s each on one H100.", "r²SCAN+rVV10 points that relax a cluster, with the search for lower states (first steps chosen on PET-OMat-S v1.0.0, corrected to them), in the DFT code, 2 runs (86 atoms): 31 to 37 s each on one H100.", "r²SCAN+rVV10 points that relax a cluster (first steps chosen on PET-MAD-S v1.6.0, corrected to them), in the DFT code (86 atoms): 19 s on one H100.", "PBEsol points that relax a cluster, with the search for lower states (first steps chosen on PET-OMat-S v1.0.0, corrected to them), in the DFT code (86 atoms): 31 s on one H100.", "rev-vdW-DF2 points that relax a cluster, with the search for lower states (first steps chosen on PET-OMat-S v1.0.0, corrected to them), in the DFT code (86 atoms): 42 s on one H100.", "HSE06+D3(BJ) single point of a cluster on its slab, with the search for lower states, in the DFT code, 3 runs (85 to 86 atoms): 32 to 37 s each on one H100.", "r²SCAN+rVV10 single points of a cluster lifted off its slab, with the search for lower states, in the DFT code (2 atoms): 14 s on one H100.", "r²SCAN+rVV10 relaxation of a clean slab (84 atoms): 147 s on 16 vCPUs (Intel Xeon).", "test of whether clusters break a slab's bonds, on the learned potential PET-MAD-S v1.6.0 (88 atoms): 408 s on 4 vCPUs (AMD EPYC).", "test of whether clusters break a slab's bonds, on the learned potential PET-OMat-S v1.0.0 (88 atoms): 331 s on 4 vCPUs (AMD EPYC).", "drawing of a cluster's random starts, 5 runs (85 to 87 atoms): 2 to 4 s each on 4 vCPUs (AMD EPYC).", "r²SCAN+rVV10 points that relax a cluster, in the DFT code (85 atoms): 32 s on 8 vCPUs (AMD EPYC 9755).", "r²SCAN+rVV10 points that relax a cluster (first steps chosen on PET-MAD-S v1.6.0, corrected to them), in the DFT code (85 atoms): 162 s on 8 vCPUs (Intel Xeon).", "r²SCAN+rVV10 points that relax a cluster, with the search for lower states, in the DFT code (85 atoms): 206 s on 16 vCPUs (AMD EPYC).", "PBEsol relaxation of a clean slab, 2 runs (84 atoms): 34 to 53 s each on 16 vCPUs (AMD EPYC, Intel Xeon Platinum 8488C).", "PBEsol points that relax a cluster, with the search for lower states, in the DFT code (85 atoms): 128 s on 16 vCPUs (Intel Xeon).", "rev-vdW-DF2 relaxation of a clean slab, 2 runs (84 atoms): 42 to 206 s each on 16 vCPUs (AMD EPYC, Intel Xeon 6975P-C).", "rev-vdW-DF2 points that relax a cluster, with the search for lower states, in the DFT code (85 atoms): 75 s on 16 vCPUs (AMD EPYC).", "r²SCAN+rVV10 points that relax a cluster, with the search for lower states, in the DFT code, 2 runs (85 atoms): 19 to 25 s each on one H100.", "PBEsol points that relax a cluster, with the search for lower states, in the DFT code (85 atoms): 21 s on one H100.", "rev-vdW-DF2 points that relax a cluster, with the search for lower states, in the DFT code (85 atoms): 18 s on one H100.", "r²SCAN+rVV10 single point of a clean slab, with the search for lower states, in the DFT code (84 atoms): 63 s on 16 vCPUs (AMD EPYC).", "r²SCAN+rVV10 states of a free atom in the DFT code (1 atoms): 60 s on 8 vCPUs (AMD EPYC).", "r²SCAN+rVV10 relaxation of a bulk metal in the DFT code (2 atoms): 21 s on 8 vCPUs (AMD EPYC).", "r²SCAN+rVV10 single point of a clean slab, for its band edges, in the DFT code (84 atoms): 10 s on 32 vCPUs (AMD EPYC).", "PBEsol single point of a clean slab, with the search for lower states, in the DFT code (84 atoms): 29 s on 16 vCPUs (AMD EPYC).", "PBEsol states of a free atom in the DFT code (1 atoms): 14 s on 8 vCPUs (AMD EPYC).", "PBEsol relaxation of a bulk metal in the DFT code (2 atoms): 10 s on 8 vCPUs (AMD EPYC).", "rev-vdW-DF2 single point of a clean slab, with the search for lower states, in the DFT code (84 atoms): 103 s on 16 vCPUs (AMD EPYC 9755).", "rev-vdW-DF2 states of a free atom in the DFT code (1 atoms): 30 s on 8 vCPUs (AMD EPYC).", "rev-vdW-DF2 relaxation of a bulk metal in the DFT code (2 atoms): 11 s on 8 vCPUs (AMD EPYC).", "HSE06+D3(BJ) single point of a clean slab, with the search for lower states, in the DFT code (84 atoms): 336 s on 32 vCPUs (AMD EPYC).", "HSE06+D3(BJ) states of a free atom in the DFT code (1 atoms): 48 s on 8 vCPUs (AMD EPYC).", "HSE06+D3(BJ) single point of a clean slab, for its band edges, in the DFT code (84 atoms): 23 s on 32 vCPUs (AMD EPYC)."]}